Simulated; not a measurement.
{"property": "the binding of an adsorbed atom to a step, and its effect on the step's energy", "crystal": "fcc Cu", "terrace": "(111)", "step": "the A step (close-packed, with a square microfacet)", "guest": "H", "series": ["Adsorbed atoms at the A step (close-packed, with a square microfacet) on Cu(111), by the guest", "H adsorbed at steps, by the surface and its step"], "method": "Plane-wave PAW DFT in VASP 6.6.1, in r²SCAN+rVV10, PBEsol and RPBE, with the datasets H and Cu (made for PBE), a cutoff of 400 eV and 0.3 eV of first-order Methfessel–Paxton smearing, from which the energies are extrapolated to none. In rVV10, b is 11.95. PBEsol relaxed the atoms, keeping their symmetry, until no force passed 0.018 eV/Å, with rough real-space projectors and 8 k-points in the whole zone. Each method's energy is a single point on that structure, stretched to the method's own bulk lattice, on 40 k-points in PBEsol and as dense a mesh in the others. The runs have no spin. There is no spin–orbit, zero-point or thermal term. No reconstruction was tried, though some real faces and edges have one. The slab is a (557) vicinal face of 84 atoms, about 5 layers thick with its lowest 42 atoms held, whose terraces are 12.4 Å wide. It has one guest in each 7.6 Å along the steps. The k-mesh is about 1.4 times as dense each way as our usual one. All sites share that cell and k-mesh, and the single points have a dipole correction.", "definitions": "The guest was relaxed from 4 hollow, bridge and top sites in the terrace's middle, and from 7 at the step: the hollows beside its edge or its foot, which is the lower terrace's first bare row, and the edge's bridges and tops. Of those starts, 2 were stopped after at most 15 steps, while still moving and over 0.5 eV above the lowest at the same place. Starts that ended alike are listed once, and one that slid to a repeat of a terrace's site nearer to a step is left out, though it can lie lower. Up to three sites at each place, within 0.15 eV of its lowest, then had each method's single point. No vibrations were calculated, so some sites may be saddles. Sites under the surface, at kinks or in place of a host's atom weren't tried, and may lie lower. The binding is the lowest energy in the terrace's middle less the lowest at the step, so a positive one means that the guest gathers at steps. The ratio of occupancies is the Boltzmann factor of that alone, for dilute guests in equilibrium. The change in the step's energy is for moving one guest from the terraces to each 7.6 Å of step. Distances are PBEsol's, with the edge and the terrace's plane taken at the unrelaxed sites, and neighbours' coordinates are along the step, across it towards the lower terrace, and up from the terrace. A change in the work function is from the clean slab's, is converged only to about 0.04 eV, and is left out where a run's density hadn't settled enough for that.", "known_errors": "This method missed our check against 30 observations of whether a guest gathers at steps, which asked it to beat always guessing steps. The sign of r²SCAN+rVV10's binding was right in 27 of the 29 that it was run on, and PBEsol's and RPBE's in 28 of 30, exactly as many as by that guess. Every wrong sign was that of a binding within about 0.06 eV of zero, and r²SCAN+rVV10's for Fe in Pt compared unlike magnetic states. The test is weak: only two of the observed guests stay on terraces, several were seen as rows and not as single atoms, and it doesn't test the binding's size. Those counts are for our usual k-mesh. On a denser one, r²SCAN+rVV10's binding of S on Cu(100) goes from just under zero to 0.02 eV, which makes that sign wrong too. The cell's size is the largest numerical error that we found. In PBEsol tests of guests on Cu, Mo and Ru, terraces about 1.5 times as wide moved the binding by 0.01 to 0.12 eV, which is 5 to 40% of those over 0.1 eV. From five to seven layers, that of Cu in Mo ranged from 0.30 to 0.35 eV. From five to eight, that of In in Cu fell from 0.13 to 0.09 eV, though on a denser k-mesh only from 0.11 to 0.10. Denser meshes moved four guests' bindings by at most 0.02 eV (17%), but that of S on a thinner slab of Cu(100) from 0.03 to 0.06 eV. For 40 guests on Cu and Ag that we chose for their sensitivity to the mesh, one 1.4 times as dense each way as our usual one moved the bindings by a median of 0.03 eV and by at most 0.05 eV, and those over 0.1 eV by 4 to 30%. On Al, a mesh 1.7 times as dense each way as our usual one moved them by up to 0.05 eV, which took that of Ag from 0.25 to 0.20 eV (20%). Relaxing in each method moved those of In and O on Cu, which have no spin, by under 0.01 eV (5%). In r²SCAN+rVV10 it lowered that of Mo in Cu, whose moment differs between methods, by 0.03 eV (19%). Randomly moved starts found no lower site in four cases.", "binding_to_the_step_eV": {"r²SCAN+rVV10": 0.06, "PBEsol": 0.05, "RPBE": 0.04}, "agreement": "Its sign is too close to tell in at least one method, which is within 0.05 eV of zero.", "lowest_at_the_step": {"r²SCAN+rVV10": "site 3", "PBEsol": "site 3", "RPBE": "site 3"}, "check_of_the_k_mesh": "On the relaxations' mesh, which is about 2.1 times as coarse each way, PBEsol's binding changes by -17 meV (34%), and its energies relative to the terrace by up to 35 meV.", "log10_of_the_ratio_of_the_best_step_site's_occupancy_to_the_best_terrace_site's": {"25 °C": {"r²SCAN+rVV10": 1.0, "PBEsol": 0.8, "RPBE": 0.7}, "200 °C": {"r²SCAN+rVV10": 0.6, "PBEsol": 0.5, "RPBE": 0.5}, "400 °C": {"r²SCAN+rVV10": 0.4, "PBEsol": 0.4, "RPBE": 0.3}}, "change_in_the_step's_energy_at_this_coverage_meV_per_ang": {"r²SCAN+rVV10": -7, "PBEsol": -6, "RPBE": -6}, "clean_step_energy_from_thicker_slabs_meV_per_ang": {"r²SCAN+rVV10": 132, "PBEsol": 125, "RPBE": 91}, "sites": [{"site": 1, "place": "on the terrace, in an fcc hollow", "nearest_atoms": "3 Cu of the terrace at 1.72 to 1.73 Å", "above_the_terrace's_plane_ang": 0.93, "energy_relative_to_the_lowest_on_the_terrace_eV": {"r²SCAN+rVV10": 0.0, "PBEsol": 0.0, "RPBE": 0.0}, "change_in_the_work_function_eV": {"PBEsol": -0.01}, "neighbours_from_the_guest_ang": ["Cu 0.00 1.44 -0.94", "Cu -1.26 -0.72 -0.93", "Cu 1.26 -0.72 -0.93", "Cu 0.00 -2.90 -0.97", "Cu -2.53 1.45 -0.99", "Cu 2.53 1.45 -0.99"]}, {"site": 2, "place": "on the terrace, in an hcp hollow", "nearest_atoms": "3 Cu of the terrace at 1.72 to 1.73 Å", "above_the_terrace's_plane_ang": 0.95, "energy_relative_to_the_lowest_on_the_terrace_eV": {"r²SCAN+rVV10": 0.03, "PBEsol": 0.02, "RPBE": 0.02}, "change_in_the_work_function_eV": {"PBEsol": -0.01}}, {"site": 3, "place": "at the step, in an hcp hollow", "nearest_atoms": "2 Cu of the edge at 1.72 Å and 1 Cu of the terrace at 1.77 Å", "beyond_the_edge_ang": -0.7, "above_the_edge_ang": 0.91, "energy_relative_to_the_lowest_on_the_terrace_eV": {"r²SCAN+rVV10": -0.06, "PBEsol": -0.05, "RPBE": -0.04}, "neighbours_from_the_guest_ang": ["Cu -1.26 0.58 -1.01", "Cu 1.26 0.58 -1.01", "Cu 0.00 -1.52 -0.91", "Cu 0.00 0.01 -3.06", "Cu 2.54 -1.55 -0.97", "Cu -2.54 -1.55 -0.97"]}, {"site": 4, "place": "at the step, in an fcc hollow", "nearest_atoms": "1 Cu of the edge at 1.72 Å and 2 Cu of the terrace at 1.74 Å", "beyond_the_edge_ang": -1.49, "above_the_edge_ang": 0.93, "energy_relative_to_the_lowest_on_the_terrace_eV": {"r²SCAN+rVV10": 0.01, "PBEsol": 0.01, "RPBE": 0.02}}, {"site": 5, "place": "at the step, in an hcp hollow", "nearest_atoms": "2 Cu of the terrace at 1.72 Å and 1 Cu of the foot at 1.73 Å", "beyond_the_edge_ang": 3.0, "above_the_edge_ang": -1.11, "energy_relative_to_the_lowest_on_the_terrace_eV": {"r²SCAN+rVV10": 0.07, "PBEsol": 0.06, "RPBE": 0.06}, "change_in_the_work_function_eV": {"PBEsol": -0.01}}, {"site": 6, "place": "at the step, in an fcc hollow", "nearest_atoms": "1 Cu of the terrace at 1.70 Å and 2 Cu of the foot at 1.73 Å", "beyond_the_edge_ang": 2.29, "above_the_edge_ang": -1.09, "energy_above_this_place's_lowest_in_the_relaxations_eV": {"PBEsol": 0.17}}, {"site": 7, "place": "at the step", "nearest_atoms": "2 Cu of the edge at 1.81 Å and 2 Cu of the foot at 1.88 Å", "beyond_the_edge_ang": 1.07, "above_the_edge_ang": -0.7, "energy_above_this_place's_lowest_in_the_relaxations_eV": {"PBEsol": 0.22}}], "clean_slab_in_PBEsol": {"work_function_eV": 4.78, "atom_of_the_terrace": {"neighbours_within_3.0_ang": 9, "filled_d_states'_centre_relative_to_the_Fermi_level_eV": -2.59}, "atom_of_the_foot": {"neighbours_within_3.0_ang": 10, "filled_d_states'_centre_relative_to_the_Fermi_level_eV": -2.65}, "atom_of_the_edge": {"neighbours_within_3.0_ang": 7, "filled_d_states'_centre_relative_to_the_Fermi_level_eV": -2.41}}, "bulk_lattices_ang": {"r²SCAN+rVV10": {"a": 3.571}, "PBEsol": {"a": 3.57}, "RPBE": {"a": 3.677}}, "run_times": ["r²SCAN+rVV10 fit of a bulk lattice, in VASP (1 atoms): 269 s on 16 vCPUs (AMD EPYC).", "PBEsol fit of a bulk lattice, in VASP (1 atoms): 50 s on 16 vCPUs (AMD EPYC).", "RPBE fit of a bulk lattice, in VASP (1 atoms): 55 s on 16 vCPUs (AMD EPYC).", "PBEsol relaxation of a slab, in VASP (28 atoms): 550 s on 16 vCPUs (AMD EPYC).", "PBEsol relaxation of a slab, in VASP, 9 runs (85 atoms): 768 to 2,517 s each on 32 vCPUs (AMD EPYC).", "PBEsol relaxation of a slab, in VASP, which ended unfinished, 4 runs (85 atoms): 1,526 to 1,821 s each on 32 vCPUs (AMD EPYC).", "PBEsol single point of a slab, in VASP, 7 runs (84 to 85 atoms): 964 to 3,162 s each on 32 vCPUs (AMD EPYC, Intel Xeon).", "r²SCAN+rVV10 single point of a slab, in VASP, 5 runs (85 atoms): 2,462 to 6,176 s each on 32 vCPUs (AMD EPYC, Intel Xeon).", "RPBE single point of a slab, in VASP, 5 runs (85 atoms): 1,426 to 2,750 s each on 32 vCPUs (AMD EPYC)."]}